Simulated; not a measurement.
{"series": "Local modes of H_i in bulk 2H-WS₂, by charge", "what_changes": "the charge", "about": "These values are gathered from the members' own records, and the series may have further members that aren't given here. A pair of members is compared in the methods that have both. The methods disagree on it if two put it in opposite orders, each by more than any stated margin, and it's otherwise too close to tell if one is within that margin. Signs are counted likewise. A percentage is null where the mean size is within the margin. Agreement between methods doesn't show that they're right.", "quantities": [{"quantity": "the harmonic wavenumber of the highest local vibrational mode of the defect's light atoms and their neighbours, in cm⁻¹", "methods_and_checks": ["Plane-wave PAW DFT in VASP, by finite displacements, in cells of 64 to 224 sites. Each method relaxes the defect itself, on one fixed lattice. A mode counts as local only outside the host's phonon bands, so a defect with none may still vibrate faster than one whose mode lies in a gap between them. Another method's value is for the mode that is highest in r²SCAN, though it may not be that method's own highest. It's r²SCAN's value times their ratio, which may be from a smaller cell or fewer k-points. A small v is a vacancy. For modes of H, r²SCAN passed a check against 43 measured lines, mostly stretches, in Si, Ge, III–V and II–VI compounds and oxides. Taking the anharmonic fundamental where one is given, it was 3.3% off on average and 12% at worst, and its changes between defects in one host were 15% off, with the right sign in all 61 that were over 3%. Ten of those stretches have only a harmonic value, which was 5% too high on average. With the same anharmonic shifts, HSE06 was about 4% off (mostly too high), PBEsol 6% (mostly too low) and RPBE 3%."], "members": [{"member": "-1", "note": "In r²SCAN it lies 238% above the host's phonon bands. The light atom with the largest share is H (98%), which is nearest to S at 1.48 Å.", "r²SCAN": 1520.0, "HSE06": 1691.0, "PBEsol": 1120.0, "RPBE": 1336.0}, {"member": "0", "note": "In r²SCAN it lies 306% above the host's phonon bands. The light atom with the largest share is H (98%), which is nearest to S at 1.43 Å.", "r²SCAN": 1824.0, "HSE06": 1965.0, "PBEsol": 1532.0, "RPBE": 1726.0}, {"member": "+1", "note": "In r²SCAN it lies 253% above the host's phonon bands. The light atom with the largest share is H (100%), which is nearest to W at 1.85 Å and W at 1.85 Å.", "r²SCAN": 1584.0, "HSE06": 1600.0, "PBEsol": 1579.0, "RPBE": 1575.0}], "agreement": {"margin": 10.0, "all methods": {"on_each_member's_sign": {"agree": 3, "disagree": 0}, "on_each_pair's_order": {"agree": 1, "disagree": 2}}, "HSE06 against r²SCAN": {"on_each_member's_sign": {"agree": 3, "disagree": 0}, "on_each_pair's_order": {"agree": 2, "disagree": 1}, "mean_difference": 109.0, "mean_absolute_difference_as_percent_of_the_mean_size": 6.7, "mean_absolute_difference_in_changes_between_members_as_percent_of_their_mean_size": 51.0}, "PBEsol against r²SCAN": {"on_each_member's_sign": {"agree": 3, "disagree": 0}, "on_each_pair's_order": {"agree": 2, "disagree": 1}, "mean_difference": -232.0, "mean_absolute_difference_as_percent_of_the_mean_size": 14.1, "mean_absolute_difference_in_changes_between_members_as_percent_of_their_mean_size": 129.9}, "RPBE against r²SCAN": {"on_each_member's_sign": {"agree": 3, "disagree": 0}, "on_each_pair's_order": {"agree": 3, "disagree": 0}, "mean_difference": -97.0, "mean_absolute_difference_as_percent_of_the_mean_size": 5.9, "mean_absolute_difference_in_changes_between_members_as_percent_of_their_mean_size": 57.6}}}]}